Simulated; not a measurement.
{"formula": "Cs2MnVSe4", "space_group": "Fddd", "property": "orbital make-up of the electronic states", "method": {"name": "r²SCAN+rVV10, with Löwdin's projections of the states", "program": "our DFT code", "known_error": "In our tests on 61 crystals, our DFT code and VASP agreed within 0.05 eV on a centre and 1 point on a share nine times in ten, but another choice of orbitals often changes a share by 10 to 60% of itself, and typically moves a centre by 0.1 eV, or by 0.3 for an early metal's d and 0.7 for a metal's p."}, "notes": ["Our DFT code projects the states on free atoms' orbitals, made orthogonal by Löwdin's method, and our own script averages over energy, so counts and shares are approximate.", "A shell's centre is the mean energy of the middle 80% of its filled states, over all its element's atoms, and its marks are the means around their 10% and 90% points. Its count includes its share of the bonds, so a formally empty shell has one too.", "Energies are from the valence-band top, and states are counted down to −12 eV, or −17 for Cs 5p, V 3d and Se 4p. A shell may have gaps between its marks, so its centre is a mean and needn't be a level. Weight in a distant band can pull a mark far out, and the centre too.", "The shares of the highest filled and the lowest empty state are means over any states that are degenerate with them. Those within 0.3 eV can differ, since a flatter band nearby can outweigh that state.", "The rest of the states lies in shells that aren't named, such as most elements' outer s, or in no orbital, as between the atoms. Most metals' empty p shells aren't projected on, so their neighbours' counts and shares take in part of that weight.", "The empty d shell of Cs isn't projected on, so the other atoms' shares take in part of that weight.", "These states are calculated without spin–orbit coupling, which would split Cs 5p and Se 4p.", "The remaining notes are on the crystal's structure and ground state.", "Without a U, the gap in r²SCAN+rVV10 of a compound with moments on an open d shell can be several times too narrow.", "r²SCAN+rVV10 can choose the wrong magnetic order, or give one to a crystal that really has none."], "caution": "The crystal's structure or ground state is in some doubt; see the notes after the results.", "structure": {"origin_choice": 2, "cell": {"a": 5.884, "b": 14.326, "c": 25.103}, "sites": [["Cs", "16g", -0.375, 0.125, 0.3035], ["Mn", "8a", 0.125, 0.125, 0.125], ["V", "8b", 0.125, 0.125, 0.625], ["Se", "32h", 0.1034, 0.2799, 0.9286]], "relaxed_in": "r²SCAN+rVV10", "starting_structure": "a guess, made by putting other elements into another crystal's structure, and relaxing or resizing it with learned potentials"}, "values": {"filled_shells": {"Cs 5p": {"electrons_per_atom": 6.0, "centre_eV": -8.65, "lower_mark_eV": -8.8, "upper_mark_eV": -8.5}, "Mn 3d": {"electrons_per_atom": 5.4, "centre_eV": -2.92, "lower_mark_eV": -4.0, "upper_mark_eV": -1.0}, "V 3d": {"electrons_per_atom": 3.8, "centre_eV": -2.38, "lower_mark_eV": -4.9, "upper_mark_eV": -0.3}, "Se 4p": {"electrons_per_atom": 4.8, "centre_eV": -2.63, "lower_mark_eV": -4.0, "upper_mark_eV": -1.1}}, "shares_within_0.3_eV_of_the_valence_band_top_percent": {"V 3d": 60, "Se 4p": 23, "Mn 3d": 12, "the rest": 4}, "shares_within_0.3_eV_of_the_conduction_band_bottom_percent": {"V 3d": 61, "Se 4p": 20, "Mn 3d": 12, "the rest": 7}, "shares_of_the_highest_filled_state_percent": {"V 3d": 59, "Se 4p": 26, "Mn 3d": 13, "the rest": 2}, "shares_of_the_lowest_empty_state_percent": {"V 3d": 71, "Se 4p": 16, "Mn 3d": 7, "the rest": 6}}, "ground_state": {"method": "r²SCAN+rVV10", "program": "our DFT code", "energy_above_hull_meV_per_atom": 21, "magnetic_order": "antiferromagnetic"}, "notes_on_the_results": {"notes": ["The highest energy at which Cs 5p holds most of the states is −8.48 eV, and the next band begins 3.85 eV above that.", "The remaining notes are on the crystal's structure and ground state.", "The crystal's relaxation moved far from the starting structure."]}, "run_times": {"this_property": ["Our DFT code, r²SCAN+rVV10 single point with density of states (32 atoms, 45 k-points, 200-point k-mesh for the density of states, spin-polarised): 7.0 min on 16 vCPUs (Intel Xeon)."]}}